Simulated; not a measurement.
{"series": "Pd clusters on bare TiC(100)", "what_changes": "the number of atoms", "about": "These values are gathered from the members' own records, and the series may have further members that aren't given here. A pair of members is compared in the methods that have both. The methods disagree on it if two put it in opposite orders, each by more than any stated margin, and it's otherwise too close to tell if one is within that margin. Signs are counted likewise. A percentage is null where the mean size is within the margin. Agreement between methods doesn't show that they're right.", "quantities": [{"quantity": "binding of the last atom, against a lone adatom, in eV", "methods_and_checks": ["Slab DFT in our DFT code, on the lowest flat and heaped clusters that a search with learned potentials and DFT found. Each semilocal method relaxed those, and any hybrid's or VASP's values are single points. A positive binding is a gain. One that breaks or much stretches a bond of the slab counts as reacted, and is used only where no other was found, or where most clusters react. A cluster is heaped if an atom sits on top of others, or stands over 1.2 Å above one and clearly further from the slab, so an upright one counts. Any other is called flat, and can be tilted, puckered or even three-dimensional. Either may be a saddle. This method missed our own marks against measurements. In r²SCAN+rVV10, dimers' binding on metals had a median error of 47% (0.09 eV; always guessing the measured median gives 34%), too strong in 6 of 14, with the right sign in 10 of 11 changes over 0.1 eV. Lone atoms' binding, nearly all on metals, had a median error of 26% (0.53 eV; always guessing the measured median gives 15%), too strong in 21 of 26, with the right sign in 48 of 62 changes over 0.1 eV. Whether the flat cluster of six is the lower gave the observed wetting in 50 of 59 pairs, and wrongly said 'wets' in 9 and 'does not wet' in 0, while guessing that metals alone are wetted gets 50. No nitride, silica or passivated face was among these. The search can miss a form's lowest cluster, and the slab, its mesh or a sheet's cell can be too small. A search of twice the effort from another seed, on 25 random pairs whose surface mostly stays intact, ended over 0.1 eV lower for 8 of 129 structures and as much higher for 1 (by at most 1.2 eV, or 11% of that one's binding against free atoms). It found 6 forms that the first hadn't, and missed 3. With a denser mesh (and a metal one layer thicker) or a wider sheet, the binding per atom of 12 clusters of four against free atoms moved by at most 0.09 eV (2%). Heaped less flat moved by at most 0.11 eV (10% of its mean size), but for one case whose new search missed the lowest heap, by 2.0 eV."], "members": [{"member": "2 atoms", "note": "Its own record lists doubts.", "r²SCAN+rVV10": 0.43, "RPBE": 0.31, "PBEsol": 0.47}, {"member": "3 atoms", "note": "Its own record lists doubts.", "r²SCAN+rVV10": 0.49, "RPBE": 0.36, "PBEsol": 0.52}, {"member": "4 atoms", "note": "Its own record lists doubts.", "r²SCAN+rVV10": 0.66, "RPBE": 0.44, "PBEsol": 0.72}, {"member": "5 atoms", "note": "Its own record lists doubts.", "r²SCAN+rVV10": 0.5, "RPBE": 0.33, "PBEsol": 0.52}, {"member": "6 atoms", "note": "Its own record lists doubts.", "r²SCAN+rVV10": 0.73, "RPBE": 0.51, "PBEsol": 0.78}], "agreement": {"margin": 0.05, "all methods": {"on_each_member's_sign": {"agree": 5, "disagree": 0}, "on_each_pair's_order": {"agree": 7, "disagree": 0, "too_close_to_tell": 3}}, "RPBE against r²SCAN+rVV10": {"on_each_member's_sign": {"agree": 5, "disagree": 0}, "on_each_pair's_order": {"agree": 7, "disagree": 0, "too_close_to_tell": 3}, "mean_difference": -0.172, "mean_absolute_difference_as_percent_of_the_mean_size": 30.6, "mean_absolute_difference_in_changes_between_members_as_percent_of_their_mean_size": 37.7}, "PBEsol against r²SCAN+rVV10": {"on_each_member's_sign": {"agree": 5, "disagree": 0}, "on_each_pair's_order": {"agree": 7, "disagree": 0, "too_close_to_tell": 3}, "mean_difference": 0.04, "mean_absolute_difference_as_percent_of_the_mean_size": 7.1, "mean_absolute_difference_in_changes_between_members_as_percent_of_their_mean_size": 13.0}}}, {"quantity": "energy per atom over the bulk metal, in eV", "methods_and_checks": ["Slab DFT in our DFT code, on the lowest flat and heaped clusters that a search with learned potentials and DFT found. Each semilocal method relaxed those, and any hybrid's or VASP's values are single points. A positive binding is a gain. One that breaks or much stretches a bond of the slab counts as reacted, and is used only where no other was found, or where most clusters react. A cluster is heaped if an atom sits on top of others, or stands over 1.2 Å above one and clearly further from the slab, so an upright one counts. Any other is called flat, and can be tilted, puckered or even three-dimensional. Either may be a saddle. This method missed our own marks against measurements. In r²SCAN+rVV10, dimers' binding on metals had a median error of 47% (0.09 eV; always guessing the measured median gives 34%), too strong in 6 of 14, with the right sign in 10 of 11 changes over 0.1 eV. Lone atoms' binding, nearly all on metals, had a median error of 26% (0.53 eV; always guessing the measured median gives 15%), too strong in 21 of 26, with the right sign in 48 of 62 changes over 0.1 eV. Whether the flat cluster of six is the lower gave the observed wetting in 50 of 59 pairs, and wrongly said 'wets' in 9 and 'does not wet' in 0, while guessing that metals alone are wetted gets 50. No nitride, silica or passivated face was among these. The search can miss a form's lowest cluster, and the slab, its mesh or a sheet's cell can be too small. A search of twice the effort from another seed, on 25 random pairs whose surface mostly stays intact, ended over 0.1 eV lower for 8 of 129 structures and as much higher for 1 (by at most 1.2 eV, or 11% of that one's binding against free atoms). It found 6 forms that the first hadn't, and missed 3. With a denser mesh (and a metal one layer thicker) or a wider sheet, the binding per atom of 12 clusters of four against free atoms moved by at most 0.09 eV (2%). Heaped less flat moved by at most 0.11 eV (10% of its mean size), but for one case whose new search missed the lowest heap, by 2.0 eV."], "members": [{"member": "2 atoms", "note": "Its own record lists doubts.", "r²SCAN+rVV10": 0.7, "RPBE": 0.39, "PBEsol": 0.63}, {"member": "3 atoms", "note": "Its own record lists doubts.", "r²SCAN+rVV10": 0.61, "RPBE": 0.32, "PBEsol": 0.53}, {"member": "4 atoms", "note": "Its own record lists doubts.", "r²SCAN+rVV10": 0.52, "RPBE": 0.26, "PBEsol": 0.43}, {"member": "5 atoms", "note": "Its own record lists doubts.", "r²SCAN+rVV10": 0.5, "RPBE": 0.26, "PBEsol": 0.41}, {"member": "6 atoms", "note": "Its own record lists doubts.", "r²SCAN+rVV10": 0.44, "RPBE": 0.22, "PBEsol": 0.36}], "agreement": {"margin": 0.04, "all methods": {"on_each_member's_sign": {"agree": 5, "disagree": 0}, "on_each_pair's_order": {"agree": 7, "disagree": 0, "too_close_to_tell": 3}}, "RPBE against r²SCAN+rVV10": {"on_each_member's_sign": {"agree": 5, "disagree": 0}, "on_each_pair's_order": {"agree": 7, "disagree": 0, "too_close_to_tell": 3}, "mean_difference": -0.264, "mean_absolute_difference_as_percent_of_the_mean_size": 47.7, "mean_absolute_difference_in_changes_between_members_as_percent_of_their_mean_size": 36.5}, "PBEsol against r²SCAN+rVV10": {"on_each_member's_sign": {"agree": 5, "disagree": 0}, "on_each_pair's_order": {"agree": 9, "disagree": 0, "too_close_to_tell": 1}, "mean_difference": -0.082, "mean_absolute_difference_as_percent_of_the_mean_size": 14.8, "mean_absolute_difference_in_changes_between_members_as_percent_of_their_mean_size": 7.9}}}, {"quantity": "heaped less flat, for the whole cluster (positive if flat is lower), in eV", "methods_and_checks": ["Slab DFT in our DFT code, on the lowest flat and heaped clusters that a search with learned potentials and DFT found. Each semilocal method relaxed those, and any hybrid's or VASP's values are single points. A positive binding is a gain. One that breaks or much stretches a bond of the slab counts as reacted, and is used only where no other was found, or where most clusters react. A cluster is heaped if an atom sits on top of others, or stands over 1.2 Å above one and clearly further from the slab, so an upright one counts. Any other is called flat, and can be tilted, puckered or even three-dimensional. Either may be a saddle. This method missed our own marks against measurements. In r²SCAN+rVV10, dimers' binding on metals had a median error of 47% (0.09 eV; always guessing the measured median gives 34%), too strong in 6 of 14, with the right sign in 10 of 11 changes over 0.1 eV. Lone atoms' binding, nearly all on metals, had a median error of 26% (0.53 eV; always guessing the measured median gives 15%), too strong in 21 of 26, with the right sign in 48 of 62 changes over 0.1 eV. Whether the flat cluster of six is the lower gave the observed wetting in 50 of 59 pairs, and wrongly said 'wets' in 9 and 'does not wet' in 0, while guessing that metals alone are wetted gets 50. No nitride, silica or passivated face was among these. The search can miss a form's lowest cluster, and the slab, its mesh or a sheet's cell can be too small. A search of twice the effort from another seed, on 25 random pairs whose surface mostly stays intact, ended over 0.1 eV lower for 8 of 129 structures and as much higher for 1 (by at most 1.2 eV, or 11% of that one's binding against free atoms). It found 6 forms that the first hadn't, and missed 3. With a denser mesh (and a metal one layer thicker) or a wider sheet, the binding per atom of 12 clusters of four against free atoms moved by at most 0.09 eV (2%). Heaped less flat moved by at most 0.11 eV (10% of its mean size), but for one case whose new search missed the lowest heap, by 2.0 eV."], "members": [{"member": "3 atoms", "note": "Its own record lists doubts.", "r²SCAN+rVV10": 1.85, "RPBE": 1.44, "PBEsol": 1.84}, {"member": "4 atoms", "note": "Its own record lists doubts.", "r²SCAN+rVV10": 1.21, "RPBE": 0.91, "PBEsol": 1.13}, {"member": "5 atoms", "note": "Its own record lists doubts.", "r²SCAN+rVV10": 0.21, "RPBE": 0.08, "PBEsol": 0.07}, {"member": "6 atoms", "note": "Its own record lists doubts.", "r²SCAN+rVV10": 0.37, "RPBE": 0.21, "PBEsol": 0.3}], "agreement": {"margin": 0.05, "all methods": {"on_each_member's_sign": {"agree": 4, "disagree": 0}, "on_each_pair's_order": {"agree": 6, "disagree": 0}}, "RPBE against r²SCAN+rVV10": {"on_each_member's_sign": {"agree": 4, "disagree": 0}, "on_each_pair's_order": {"agree": 6, "disagree": 0}, "mean_difference": -0.25, "mean_absolute_difference_as_percent_of_the_mean_size": 27.5, "mean_absolute_difference_in_changes_between_members_as_percent_of_their_mean_size": 17.0}, "PBEsol against r²SCAN+rVV10": {"on_each_member's_sign": {"agree": 4, "disagree": 0}, "on_each_pair's_order": {"agree": 6, "disagree": 0}, "mean_difference": -0.075, "mean_absolute_difference_as_percent_of_the_mean_size": 8.2, "mean_absolute_difference_in_changes_between_members_as_percent_of_their_mean_size": 6.9}}}]}